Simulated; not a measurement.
{"series": "Diffusion of Br along interfaces of Ir (fcc)", "what_changes": "the liner or cap", "about": "These values are gathered from the members' own records, and the series may have further members that aren't given here. A pair of members is compared in the methods that have both. The methods disagree on it if two put it in opposite orders, each by more than any stated margin, and it's otherwise too close to tell if one is within that margin. Signs are counted likewise. A percentage is null where the mean size is within the margin. Agreement between methods doesn't show that they're right.", "quantities": [{"quantity": "activation energy in the easiest direction, in eV", "methods_and_checks": ["r²SCAN forms and saddles in the DFT code, from a learned potential's search, with the other methods as single points on those structures, scaled to their own lattices. They're at 0 K, with one defect in a small periodic cell. Each activation energy counts from the lowest state in its own cell, so an interface that binds the mover can have a higher one than the crystal and still carry more. H, B, C, N and O were made to travel only as interstitials. Guests weren't tried inside the liner or cap. This sort missed its lab check, of activation energies along wires' interfaces. Differences between liners or caps were off by 0.39 eV, or 128% of their measured size. Real liners and caps are often amorphous, and ours are crystals."], "members": [{"member": "coincidence interface of Ir(111) with O-terminated α-quartz SiO2(0001)", "note": "For Br in place of Ir, with one Ir vacancy, at the interface: in this narrow cell it can travel through its periodic image, by a closed row of displaced atoms or by leaving a part of itself behind, which is no lone defect's route. Such forms, and the hops whose proposed paths do so, were set aside. For Br as an interstitial, or on a site beside an interstitial Ir atom, at the interface: the host can rebuild around it into a structure that is 2.30 eV lower in r²SCAN, at the relaxations' settings. That was set aside, so its forms here are only metastable, and a route through rebuilt ones might have a lower top.", "r²SCAN": 2.4, "PBEsol": 2.04, "RPBE": 2.43}, {"member": "coincidence interface of Ir(111) with Ti-terminated TiN(111)", "r²SCAN": 3.88, "PBEsol": 3.85, "RPBE": 3.52}], "agreement": {"margin": 0.05, "all methods": {"on_each_member's_sign": {"agree": 2, "disagree": 0}, "on_each_pair's_order": {"agree": 1, "disagree": 0}}, "PBEsol against r²SCAN": {"on_each_member's_sign": {"agree": 2, "disagree": 0}, "on_each_pair's_order": {"agree": 1, "disagree": 0}, "mean_difference": -0.195, "mean_absolute_difference_as_percent_of_the_mean_size": 6.2, "mean_absolute_difference_in_changes_between_members_as_percent_of_their_mean_size": 22.3}, "RPBE against r²SCAN": {"on_each_member's_sign": {"agree": 2, "disagree": 0}, "on_each_pair's_order": {"agree": 1, "disagree": 0}, "mean_difference": -0.165, "mean_absolute_difference_as_percent_of_the_mean_size": 6.2, "mean_absolute_difference_in_changes_between_members_as_percent_of_their_mean_size": 26.4}}}, {"quantity": "segregation energy of the lowest state, in eV (negative where it's bound)", "methods_and_checks": ["r²SCAN forms and saddles in the DFT code, from a learned potential's search, with the other methods as single points on those structures, scaled to their own lattices. They're at 0 K, with one defect in a small periodic cell. Each activation energy counts from the lowest state in its own cell, so an interface that binds the mover can have a higher one than the crystal and still carry more. H, B, C, N and O were made to travel only as interstitials. Guests weren't tried inside the liner or cap. This sort missed its lab check, of activation energies along wires' interfaces. Differences between liners or caps were off by 0.39 eV, or 128% of their measured size. Real liners and caps are often amorphous, and ours are crystals."], "members": [{"member": "coincidence interface of Ir(111) with O-terminated α-quartz SiO2(0001)", "note": "For Br in place of Ir, with one Ir vacancy, at the interface: in this narrow cell it can travel through its periodic image, by a closed row of displaced atoms or by leaving a part of itself behind, which is no lone defect's route. Such forms, and the hops whose proposed paths do so, were set aside. For Br as an interstitial, or on a site beside an interstitial Ir atom, at the interface: the host can rebuild around it into a structure that is 2.30 eV lower in r²SCAN, at the relaxations' settings. That was set aside, so its forms here are only metastable, and a route through rebuilt ones might have a lower top.", "r²SCAN": -4.98, "PBEsol": -4.45, "RPBE": -4.57}, {"member": "coincidence interface of Ir(111) with Ti-terminated TiN(111)", "r²SCAN": -2.04, "PBEsol": -1.67, "RPBE": -1.76}], "agreement": {"margin": 0.05, "all methods": {"on_each_member's_sign": {"agree": 2, "disagree": 0}, "on_each_pair's_order": {"agree": 1, "disagree": 0}}, "PBEsol against r²SCAN": {"on_each_member's_sign": {"agree": 2, "disagree": 0}, "on_each_pair's_order": {"agree": 1, "disagree": 0}, "mean_difference": 0.45, "mean_absolute_difference_as_percent_of_the_mean_size": 12.8, "mean_absolute_difference_in_changes_between_members_as_percent_of_their_mean_size": 5.4}, "RPBE against r²SCAN": {"on_each_member's_sign": {"agree": 2, "disagree": 0}, "on_each_pair's_order": {"agree": 1, "disagree": 0}, "mean_difference": 0.345, "mean_absolute_difference_as_percent_of_the_mean_size": 9.8, "mean_absolute_difference_in_changes_between_members_as_percent_of_their_mean_size": 4.4}}}, {"quantity": "activation energy in the easiest direction less the perfect crystal's, in eV", "methods_and_checks": ["r²SCAN forms and saddles in the DFT code, from a learned potential's search, with the other methods as single points on those structures, scaled to their own lattices. They're at 0 K, with one defect in a small periodic cell. Each activation energy counts from the lowest state in its own cell, so an interface that binds the mover can have a higher one than the crystal and still carry more. H, B, C, N and O were made to travel only as interstitials. Guests weren't tried inside the liner or cap. This sort missed its lab check, of activation energies along wires' interfaces. Differences between liners or caps were off by 0.39 eV, or 128% of their measured size. Real liners and caps are often amorphous, and ours are crystals."], "members": [{"member": "coincidence interface of Ir(111) with O-terminated α-quartz SiO2(0001)", "note": "For Br in place of Ir, with one Ir vacancy, at the interface: in this narrow cell it can travel through its periodic image, by a closed row of displaced atoms or by leaving a part of itself behind, which is no lone defect's route. Such forms, and the hops whose proposed paths do so, were set aside. For Br as an interstitial, or on a site beside an interstitial Ir atom, at the interface: the host can rebuild around it into a structure that is 2.30 eV lower in r²SCAN, at the relaxations' settings. That was set aside, so its forms here are only metastable, and a route through rebuilt ones might have a lower top.", "r²SCAN": -0.7, "PBEsol": -1.55, "RPBE": -0.56}, {"member": "coincidence interface of Ir(111) with Ti-terminated TiN(111)", "r²SCAN": 0.79, "PBEsol": 0.26, "RPBE": 0.54}], "agreement": {"margin": 0.05, "all methods": {"on_each_member's_sign": {"agree": 2, "disagree": 0}, "on_each_pair's_order": {"agree": 1, "disagree": 0}}, "PBEsol against r²SCAN": {"on_each_member's_sign": {"agree": 2, "disagree": 0}, "on_each_pair's_order": {"agree": 1, "disagree": 0}, "mean_difference": -0.69, "mean_absolute_difference_as_percent_of_the_mean_size": 92.6, "mean_absolute_difference_in_changes_between_members_as_percent_of_their_mean_size": 21.5}, "RPBE against r²SCAN": {"on_each_member's_sign": {"agree": 2, "disagree": 0}, "on_each_pair's_order": {"agree": 1, "disagree": 0}, "mean_difference": -0.055, "mean_absolute_difference_as_percent_of_the_mean_size": 26.2, "mean_absolute_difference_in_changes_between_members_as_percent_of_their_mean_size": 26.2}}}, {"quantity": "activation energy of that mover's dilute flux in the easiest direction less the perfect crystal's, in eV (with the segregation energy counted)", "methods_and_checks": ["r²SCAN forms and saddles in the DFT code, from a learned potential's search, with the other methods as single points on those structures, scaled to their own lattices. They're at 0 K, with one defect in a small periodic cell. Each activation energy counts from the lowest state in its own cell, so an interface that binds the mover can have a higher one than the crystal and still carry more. H, B, C, N and O were made to travel only as interstitials. Guests weren't tried inside the liner or cap. This sort missed its lab check, of activation energies along wires' interfaces. Differences between liners or caps were off by 0.39 eV, or 128% of their measured size. Real liners and caps are often amorphous, and ours are crystals."], "members": [{"member": "coincidence interface of Ir(111) with O-terminated α-quartz SiO2(0001)", "note": "For Br in place of Ir, with one Ir vacancy, at the interface: in this narrow cell it can travel through its periodic image, by a closed row of displaced atoms or by leaving a part of itself behind, which is no lone defect's route. Such forms, and the hops whose proposed paths do so, were set aside. For Br as an interstitial, or on a site beside an interstitial Ir atom, at the interface: the host can rebuild around it into a structure that is 2.30 eV lower in r²SCAN, at the relaxations' settings. That was set aside, so its forms here are only metastable, and a route through rebuilt ones might have a lower top.", "r²SCAN": -5.68, "PBEsol": -6.0, "RPBE": -5.12}, {"member": "coincidence interface of Ir(111) with Ti-terminated TiN(111)", "r²SCAN": -1.26, "PBEsol": -1.41, "RPBE": -1.23}], "agreement": {"margin": 0.05, "all methods": {"on_each_member's_sign": {"agree": 2, "disagree": 0}, "on_each_pair's_order": {"agree": 1, "disagree": 0}}, "PBEsol against r²SCAN": {"on_each_member's_sign": {"agree": 2, "disagree": 0}, "on_each_pair's_order": {"agree": 1, "disagree": 0}, "mean_difference": -0.235, "mean_absolute_difference_as_percent_of_the_mean_size": 6.8, "mean_absolute_difference_in_changes_between_members_as_percent_of_their_mean_size": 3.8}, "RPBE against r²SCAN": {"on_each_member's_sign": {"agree": 2, "disagree": 0}, "on_each_pair's_order": {"agree": 1, "disagree": 0}, "mean_difference": 0.295, "mean_absolute_difference_as_percent_of_the_mean_size": 8.5, "mean_absolute_difference_in_changes_between_members_as_percent_of_their_mean_size": 12.0}}}]}